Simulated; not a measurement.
{"series": "Paramagnetic pairs with Ge on a site of Zr in monoclinic ZrO₂, at the charge +1", "what_changes": "its partner (a small v is a vacancy)", "about": "These values are gathered from the members' own records, and the series may have further members that aren't given here. A pair of members is compared in the methods that have both. The methods disagree on it if two put it in opposite orders, each by more than any stated margin, and it's otherwise too close to tell if one is within that margin. Signs are counted likewise. A percentage is null where the mean size is within the margin. Agreement between methods doesn't show that they're right.", "quantities": [{"quantity": "the principal hyperfine coupling of ¹⁷O, for the shell and along the axis where it's largest in HSE06, in MHz", "methods_and_checks": ["These are calculated by DFT in VASP, in HSE06, a dielectric-dependent PBE0, r²SCAN and PBEsol, all at HSE06's static structure, with no spin–orbit coupling. Even in the hybrids, a small isotropic part can be off by tens of per cent or more for that reason, as each record's tests on radicals show. Each cell has one k-point. For the same spin density a coupling goes as 1/S. Against measured couplings, HSE06's median error in size was 7% for nuclei other than transition-metal guests' own, which passed our check, and 39% for those, which missed it: d³ and d⁵ ions were too small, and the d⁷ and d⁸ ions of Co, Ni and Cu too large."], "members": [{"member": "C_O, S = 1/2", "note": "on site 1 of O's 2 kinds (4 Zr at a mean 2.21 Å in the crystal); a small coupling of Zr is rough; never the lowest charge", "HSE06": -58.6, "DD-PBE0": -57.5, "r²SCAN": -69.1, "PBEsol": -51.1}, {"member": "Ge_Zr, S = 1/2", "note": "a small coupling of Zr is rough", "HSE06": -250.0, "DD-PBE0": -242.0, "r²SCAN": -262.0, "PBEsol": -207.0}, {"member": "Hf_Zr, S = 1/2", "note": "a small coupling of Zr is rough", "HSE06": -288.0, "DD-PBE0": -276.0, "r²SCAN": -301.0, "PBEsol": -193.0}, {"member": "O_i, S = 1/2", "note": "a small coupling of Zr is rough", "HSE06": -205.0, "DD-PBE0": -198.0, "r²SCAN": -213.0, "PBEsol": -158.0}, {"member": "Si_Zr, S = 1/2", "note": "a small coupling of Zr is rough", "HSE06": -263.0, "DD-PBE0": -254.0, "r²SCAN": -278.0, "PBEsol": -207.0}, {"member": "Ti_Zr, S = 1/2", "note": "a small coupling of Zr is rough; perhaps not the lowest state", "HSE06": -283.0, "DD-PBE0": -272.0, "r²SCAN": -302.0, "PBEsol": -209.0}, {"member": "v_O, S = 1/2", "note": "on site 2 of O's 2 kinds (3 Zr at a mean 2.09 Å in the crystal); a small coupling of Zr is rough; never the lowest charge", "HSE06": -108.0, "DD-PBE0": -106.0, "r²SCAN": -109.0, "PBEsol": -93.7}], "agreement": {"margin": 1.0, "all methods": {"on_each_member's_sign": {"agree": 7, "disagree": 0}, "on_each_pair's_order": {"agree": 17, "disagree": 3, "too_close_to_tell": 1}}, "DD-PBE0 against HSE06": {"on_each_member's_sign": {"agree": 7, "disagree": 0}, "on_each_pair's_order": {"agree": 21, "disagree": 0}, "mean_difference": 7.16, "mean_absolute_difference_as_percent_of_the_mean_size": 3.4, "mean_absolute_difference_in_changes_between_members_as_percent_of_their_mean_size": 4.8}, "r²SCAN against HSE06": {"on_each_member's_sign": {"agree": 7, "disagree": 0}, "on_each_pair's_order": {"agree": 20, "disagree": 0, "too_close_to_tell": 1}, "mean_difference": -11.2, "mean_absolute_difference_as_percent_of_the_mean_size": 5.4, "mean_absolute_difference_in_changes_between_members_as_percent_of_their_mean_size": 6.4}, "PBEsol against HSE06": {"on_each_member's_sign": {"agree": 7, "disagree": 0}, "on_each_pair's_order": {"agree": 17, "disagree": 3, "too_close_to_tell": 1}, "mean_difference": 48.1, "mean_absolute_difference_as_percent_of_the_mean_size": 23.1, "mean_absolute_difference_in_changes_between_members_as_percent_of_their_mean_size": 36.0}}}, {"quantity": "the principal hyperfine coupling of ⁹¹Zr, for the shell and along the axis where it's largest in HSE06, in MHz", "methods_and_checks": ["These are calculated by DFT in VASP, in HSE06, a dielectric-dependent PBE0, r²SCAN and PBEsol, all at HSE06's static structure, with no spin–orbit coupling. Even in the hybrids, a small isotropic part can be off by tens of per cent or more for that reason, as each record's tests on radicals show. Each cell has one k-point. For the same spin density a coupling goes as 1/S. Against measured couplings, HSE06's median error in size was 7% for nuclei other than transition-metal guests' own, which passed our check, and 39% for those, which missed it: d³ and d⁵ ions were too small, and the d⁷ and d⁸ ions of Co, Ni and Cu too large."], "members": [{"member": "C_O, S = 1/2", "note": "on site 1 of O's 2 kinds (4 Zr at a mean 2.21 Å in the crystal); a small coupling of Zr is rough; never the lowest charge", "HSE06": -10.8, "DD-PBE0": -11.0, "r²SCAN": -10.7, "PBEsol": -12.7}, {"member": "Ge_Zr, S = 1/2", "note": "a small coupling of Zr is rough", "HSE06": 3.58, "DD-PBE0": 3.38, "r²SCAN": 3.83, "PBEsol": 3.3}, {"member": "Hf_Zr, S = 1/2", "note": "a small coupling of Zr is rough", "HSE06": 10.2, "DD-PBE0": 9.81, "r²SCAN": 9.79, "PBEsol": 8.66}, {"member": "O_i, S = 1/2", "note": "a small coupling of Zr is rough", "HSE06": 3.95, "DD-PBE0": 3.58, "r²SCAN": 3.87, "PBEsol": 2.74}, {"member": "Si_Zr, S = 1/2", "note": "a small coupling of Zr is rough", "HSE06": 14.2, "DD-PBE0": 13.0, "r²SCAN": 12.2, "PBEsol": 9.87}, {"member": "Ti_Zr, S = 1/2", "note": "a small coupling of Zr is rough; perhaps not the lowest state", "HSE06": 8.16, "DD-PBE0": 7.49, "r²SCAN": 7.68, "PBEsol": 6.28}, {"member": "v_O, S = 1/2", "note": "on site 2 of O's 2 kinds (3 Zr at a mean 2.09 Å in the crystal); a small coupling of Zr is rough; never the lowest charge", "HSE06": -5.69, "DD-PBE0": -5.8, "r²SCAN": -5.41, "PBEsol": -6.61}], "agreement": {"margin": 1.0, "all methods": {"on_each_member's_sign": {"agree": 7, "disagree": 0}, "on_each_pair's_order": {"agree": 20, "disagree": 0, "too_close_to_tell": 1}}, "DD-PBE0 against HSE06": {"on_each_member's_sign": {"agree": 7, "disagree": 0}, "on_each_pair's_order": {"agree": 20, "disagree": 0, "too_close_to_tell": 1}, "mean_difference": -0.449, "mean_absolute_difference_as_percent_of_the_mean_size": 5.5, "mean_absolute_difference_in_changes_between_members_as_percent_of_their_mean_size": 4.0}, "r²SCAN against HSE06": {"on_each_member's_sign": {"agree": 7, "disagree": 0}, "on_each_pair's_order": {"agree": 20, "disagree": 0, "too_close_to_tell": 1}, "mean_difference": -0.334, "mean_absolute_difference_as_percent_of_the_mean_size": 6.4, "mean_absolute_difference_in_changes_between_members_as_percent_of_their_mean_size": 7.9}, "PBEsol against HSE06": {"on_each_member's_sign": {"agree": 7, "disagree": 0}, "on_each_pair's_order": {"agree": 20, "disagree": 0, "too_close_to_tell": 1}, "mean_difference": -1.72, "mean_absolute_difference_as_percent_of_the_mean_size": 21.3, "mean_absolute_difference_in_changes_between_members_as_percent_of_their_mean_size": 13.3}}}]}